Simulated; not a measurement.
{"subject": "Diffusion of the O vacancy, at charge +2, along the (101) twin boundary of ZrO2 (monoclinic)", "series": ["Vacancies, alone or with a guest, diffusing along the (101) twin boundary of ZrO2 (monoclinic), in which the moving element or its charge changes", "Diffusion of the O vacancy, at charge +2, along grain boundaries of ZrO2 (monoclinic), in which the boundary changes"], "method": "Plane-wave PAW r²SCAN, at a cutoff of 540 eV, with no spin–orbit coupling, zero-point energy, tunnelling or entropy. The periodic cell has 240 sites and one defect, 9.6 Å from its images. Its size is fixed, as are the atoms at its second boundary, 17.0 Å away. The perfect crystal's cell has 240 sites, and meshes that are about as dense. A learned potential proposed the defect's forms and the hops between them, some of several atoms at once, within about 4.5 Å of the boundary. An optimiser of ours then relaxed on r²SCAN's forces the forms that might be lowest, and the forms and saddles of the lowest routes, aiming at 0.03 eV/Å, on 2 k-points and with a Gaussian smearing of 0.01 eV. Those runs had no spin. Each relaxed hop was traced from end to end, in steps that move no atom by more than about 0.7 Å, so a short one may have no points but its ends and its top. No frequencies were calculated. Each energy is a single point on 2 k-points, with a search for lower electronic states, extrapolated from a smearing of 0.01 eV. In the hybrids that search is the program's lighter one. The other methods are such single points on r²SCAN's deciding structures, on 2 k-points, scaled to their own volume of ZrO2: HSE06 (510 eV, lengths × 0.9964), DD-PBE0 (510 eV, lengths × 0.998) and PBEsol (510 eV, lengths × 0.9955). Lengths, charges and moments are r²SCAN's. DD-PBE0 is a dielectric-dependent hybrid, whose share of exact exchange, 0.206, is one over r²SCAN's electronic permittivity of the host. The cell's charge is fixed, on a uniform background, with no correction for its images. Levels are means over the k-points, counted from the perfect crystal's valence edge. One with little share near the defect is the host's. The cell's charge bends the bands, and so shifts them by tenths of an eV or more. A route is a chain of hops that carries the defect on without end, at least partly along the named direction, and its migration barrier is its highest point over that defect's lowest form. Of the host's atoms only O was sent from site to site, so forms and routes with antisites weren't sought, though any that turned up count. They could raise or lower the barrier. The clean boundary has the crystal's composition, and a strongly bound defect may mean that a real one doesn't. Each migration barrier counts from the lowest state in its own cell, so where the boundary binds the mover it can have a higher one than the crystal and still carry more.", "known_errors": "In random cases with a gap, a second search, twice as hard and on another potential, changed the easiest direction's value by 0.14 eV on average (10% of the mean value), and by over 0.1 eV in 2 of 12, and the other direction's by 0.05 eV on average (3% of the mean value), and by over 0.1 eV in 1 of 10. In tests, mostly of metals' grain boundaries, a new search in a cell of about twice the area changed the easiest direction's value by 0.15 eV on average (8% of the mean value), and by over 0.1 eV in 7 of 12, and the other direction's by 0.13 eV on average (6% of the mean value), and by over 0.1 eV in 3 of 11. One ordered boundary or interface at 0 K isn't a real one, which is more disordered and has many routes.", "lab_check": "This sort missed its lab check, of migration barriers in oxides. The mean error of r²SCAN was 2.69 eV for 6 measured activation energies, none in HfO₂ (75% of their size, with all of ours too low). Differences between movers in one oxide were off by 2.33 eV, or 166% of their measured size. A measured one can include the cost of forming the defect, which a migration barrier doesn't.", "clean_boundary": {"method": "r²SCAN", "crystal": "monoclinic", "disorientation_deg": 180.0, "energy_J_m2": 0.55, "excess_volume_A": 0.1, "roomiest_hole_radius_A": 2.11, "roomiest_hole_radius_in_the_bulk_A": 2.04, "repeat_in_coincidence_cells": 1, "found_by": "A search of 7,972 trials on interatomic potentials, ranked by the learned PET-MAD, varied the grains' slide, the boundary's number of atoms and its repeat, at the crystal's composition. r²SCAN relaxed the lowest candidates, and this is the lowest of those that ended soundly, or the simplest that ties with it. Another form lies within 3% of its energy."}, "gap_of_the_perfect_crystal_eV": {"r²SCAN": 4.15, "HSE06": 5.25, "DD-PBE0": 5.58, "PBEsol": 3.64}, "in_the_perfect_crystal": [{"defect": "the O vacancy", "searched": {"PET-MAD": {"starts": 10, "forms": 2, "paths": 21}, "r²SCAN": {"forms": 2, "paths": 1, "further_tops_looked_at": 2}}, "forms": [{"form": "A", "emptiest_O_site_before_it_was_emptied": {"neighbours_A": {"Zr": [2.05, 2.07, 2.16]}, "next_atom_beyond_those_A": 2.55, "Voronoi_volume_A3": 13.5}, "nearest_atom_to_that_site_now_A": 2.18, "levels": {"r²SCAN": {"highest_filled": {"eV": 0.0, "share_near_the_defect": 0.02}, "lowest_empty": {"eV": 3.81, "share_near_the_defect": 0.79}}, "HSE06": {"highest_filled": {"eV": 0.01, "share_near_the_defect": 0.02}, "lowest_empty": {"eV": 4.89, "share_near_the_defect": 0.79}}}, "over_the_lowest_form_eV": {"r²SCAN": 0.0}}, {"form": "B", "emptiest_O_site_before_it_was_emptied": {"neighbours_A": {"Zr": [2.15, 2.17, 2.26, 2.27]}, "next_atom_beyond_those_A": 2.55, "Voronoi_volume_A3": 12.5}, "nearest_atom_to_that_site_now_A": 2.22, "levels": {"r²SCAN": {"highest_filled": {"eV": 0.0, "share_near_the_defect": 0.02}, "lowest_empty": {"eV": 3.65, "share_near_the_defect": 0.81}}}, "over_the_lowest_form_eV": {"r²SCAN": 0.7}}], "main_hops": [{"hop": 1, "between_forms": ["A", "A"], "atoms_that_move_A": [["O", 2.44]], "O_at_the_top": {"neighbours_A": {"Zr": [2.06, 2.24]}, "next_atom_beyond_those_A": 2.59, "Voronoi_volume_A3": 15.4, "Bader_charge_e": -1.36}, "levels": {"r²SCAN": {"highest_filled": {"eV": -0.01, "share_near_the_defect": 0.04}, "lowest_empty": {"eV": 3.94, "share_near_the_defect": 0.77}}, "HSE06": {"highest_filled": {"eV": -0.0, "share_near_the_defect": 0.03}, "lowest_empty": {"eV": 5.02, "share_near_the_defect": 0.78}}}, "top_over_its_two_ends_eV": {"r²SCAN": [0.7, 0.7]}, "top_over_the_lowest_form_eV": {"r²SCAN": 0.7}}], "lowest_route_in_any_direction": {"hops_in_a_repeat": 2, "repeat_A": 5.33, "highest_hop": 1, "migration_barrier_eV": {"r²SCAN": 0.7, "HSE06": 0.75, "DD-PBE0": 0.74, "PBEsol": 0.68}}}], "at_the_boundary": [{"defect": "the O vacancy", "searched": {"PET-MAD": {"starts": 42, "forms": 33, "paths": 247}, "r²SCAN": {"forms": 20, "paths": 12, "further_tops_looked_at": 11}}, "forms": [{"form": "A", "emptiest_O_site_before_it_was_emptied": {"height_A": 1.52, "neighbours_A": {"Zr": [2.03, 2.09, 2.11]}, "next_atom_beyond_those_A": 2.52, "Voronoi_volume_A3": 12.7}, "nearest_atom_to_that_site_now_A": 1.85, "levels": {"r²SCAN": {"highest_filled": {"eV": 0.17, "share_near_the_defect": 0.0}, "lowest_empty": {"eV": 3.75, "share_near_the_defect": 0.7}}, "HSE06": {"highest_filled": {"eV": 0.19, "share_near_the_defect": 0.0}, "lowest_empty": {"eV": 4.81, "share_near_the_defect": 0.71}}}, "over_the_lowest_form_eV": {"r²SCAN": 0.0}}, {"form": "B", "emptiest_O_site_before_it_was_emptied": {"height_A": 1.52, "neighbours_A": {"Zr": [2.03, 2.09, 2.11]}, "next_atom_beyond_those_A": 2.52, "Voronoi_volume_A3": 12.7}, "nearest_atom_to_that_site_now_A": 1.86, "levels": {"r²SCAN": {"highest_filled": {"eV": 0.17, "share_near_the_defect": 0.0}, "lowest_empty": {"eV": 3.76, "share_near_the_defect": 0.69}}}, "over_the_lowest_form_eV": {"r²SCAN": 0.09}}, {"form": "C", "emptiest_O_site_before_it_was_emptied": {"height_A": 1.52, "neighbours_A": {"Zr": [2.03, 2.09, 2.11]}, "next_atom_beyond_those_A": 2.52, "Voronoi_volume_A3": 12.7}, "nearest_atom_to_that_site_now_A": 1.84, "host_atoms_well_off_their_sites": 1, "levels": {"r²SCAN": {"highest_filled": {"eV": 0.17, "share_near_the_defect": 0.0}, "lowest_empty": {"eV": 3.76, "share_near_the_defect": 0.69}}}, "over_the_lowest_form_eV": {"r²SCAN": 0.11}}, {"form": "D", "emptiest_O_site_before_it_was_emptied": {"height_A": 4.85, "neighbours_A": {"Zr": [2.05, 2.07, 2.16]}, "next_atom_beyond_those_A": 2.56, "Voronoi_volume_A3": 13.4}, "nearest_atom_to_that_site_now_A": 1.87, "host_atoms_well_off_their_sites": 2, "levels": {"r²SCAN": {"highest_filled": {"eV": 0.27, "share_near_the_defect": 0.0}, "lowest_empty": {"eV": 3.76, "share_near_the_defect": 0.68}}}, "over_the_lowest_form_eV": {"r²SCAN": 0.2}}, {"form": "E", "emptiest_O_site_before_it_was_emptied": {"height_A": 0.19, "neighbours_A": {"Zr": [2.2, 2.26, 2.3, 2.32], "O": [2.54, 2.59, 2.6, 2.64]}, "next_atom_beyond_those_A": 2.79, "Voronoi_volume_A3": 13.0}, "nearest_atom_to_that_site_now_A": 1.98, "levels": {"r²SCAN": {"highest_filled": {"eV": 0.15, "share_near_the_defect": 0.0}, "lowest_empty": {"eV": 3.94, "share_near_the_defect": 0.52}}}, "over_the_lowest_form_eV": {"r²SCAN": 0.31}}, {"form": "F", "emptiest_O_site_before_it_was_emptied": {"height_A": 3.71, "neighbours_A": {"Zr": [2.06, 2.07, 2.19]}, "next_atom_beyond_those_A": 2.49, "Voronoi_volume_A3": 13.7}, "nearest_atom_to_that_site_now_A": 1.7, "host_atoms_well_off_their_sites": 1, "levels": {"r²SCAN": {"highest_filled": {"eV": 0.19, "share_near_the_defect": 0.0}, "lowest_empty": {"eV": 3.94, "share_near_the_defect": 0.49}}}, "over_the_lowest_form_eV": {"r²SCAN": 0.33}}, {"form": "G", "emptiest_O_site_before_it_was_emptied": {"height_A": 0.19, "neighbours_A": {"Zr": [2.2, 2.26, 2.3, 2.32], "O": [2.54, 2.59, 2.6, 2.64]}, "next_atom_beyond_those_A": 2.79, "Voronoi_volume_A3": 13.0}, "nearest_atom_to_that_site_now_A": 1.83, "host_atoms_well_off_their_sites": 1, "levels": {"r²SCAN": {"highest_filled": {"eV": 0.15, "share_near_the_defect": 0.0}, "lowest_empty": {"eV": 4.02, "share_near_the_defect": 0.42}}}, "over_the_lowest_form_eV": {"r²SCAN": 0.37}}, {"form": "H", "emptiest_O_site_before_it_was_emptied": {"height_A": 3.19, "neighbours_A": {"Zr": [2.17, 2.17, 2.26, 2.27]}, "next_atom_beyond_those_A": 2.55, "Voronoi_volume_A3": 12.4}, "nearest_atom_to_that_site_now_A": 2.11, "levels": {"r²SCAN": {"highest_filled": {"eV": 0.24, "share_near_the_defect": 0.0}, "lowest_empty": {"eV": 3.96, "share_near_the_defect": 0.53}}}, "over_the_lowest_form_eV": {"r²SCAN": 0.42}}, {"form": "I", "emptiest_O_site_before_it_was_emptied": {"height_A": 0.31, "neighbours_A": {"Zr": [2.07, 2.07, 2.16]}, "next_atom_beyond_those_A": 2.57, "Voronoi_volume_A3": 13.2}, "nearest_atom_to_that_site_now_A": 2.21, "levels": {"r²SCAN": {"highest_filled": {"eV": 0.15, "share_near_the_defect": 0.0}, "lowest_empty": {"eV": 3.8, "share_near_the_defect": 0.63}}}, "over_the_lowest_form_eV": {"r²SCAN": 0.52}}, {"form": "J", "emptiest_O_site_before_it_was_emptied": {"height_A": 0.31, "neighbours_A": {"Zr": [2.07, 2.07, 2.16]}, "next_atom_beyond_those_A": 2.57, "Voronoi_volume_A3": 13.2}, "nearest_atom_to_that_site_now_A": 2.21, "levels": {"r²SCAN": {"highest_filled": {"eV": 0.15, "share_near_the_defect": 0.0}, "lowest_empty": {"eV": 3.85, "share_near_the_defect": 0.63}}}, "over_the_lowest_form_eV": {"r²SCAN": 0.58}}, {"form": "K", "emptiest_O_site_before_it_was_emptied": {"height_A": 0.31, "neighbours_A": {"Zr": [2.07, 2.07, 2.16]}, "next_atom_beyond_those_A": 2.57, "Voronoi_volume_A3": 13.2}, "nearest_atom_to_that_site_now_A": 2.17, "levels": {"r²SCAN": {"highest_filled": {"eV": 0.14, "share_near_the_defect": 0.0}, "lowest_empty": {"eV": 3.82, "share_near_the_defect": 0.66}}}, "over_the_lowest_form_eV": {"r²SCAN": 0.58}}], "main_hops": [{"hop": 1, "between_forms": ["J", "I"], "atoms_that_move_A": [["Zr", 0.58]], "Zr_at_the_top": {"height_A": 0.1, "neighbours_A": {"O": [2.02, 2.02, 2.08, 2.13, 2.29, 2.33]}, "next_atom_beyond_those_A": 2.85, "Voronoi_volume_A3": 10.1, "Bader_charge_e": 2.7}, "levels": {"r²SCAN": {"highest_filled": {"eV": 0.15, "share_near_the_defect": 0.0}, "lowest_empty": {"eV": 3.83, "share_near_the_defect": 0.66}}}, "top_over_its_two_ends_eV": {"r²SCAN": [0.05, 0.11]}, "top_over_the_lowest_form_eV": {"r²SCAN": 0.63}}, {"hop": 2, "between_forms": ["A", "J"], "atoms_that_move_A": [["O", 1.55]], "O_at_the_top": {"height_A": 0.9, "neighbours_A": {"Zr": [1.99, 2.04]}, "next_atom_beyond_those_A": 2.73, "Voronoi_volume_A3": 16.1, "Bader_charge_e": -1.33}, "levels": {"r²SCAN": {"highest_filled": {"eV": 0.14, "share_near_the_defect": 0.0}, "lowest_empty": {"eV": 3.97, "share_near_the_defect": 0.58}}}, "top_over_its_two_ends_eV": {"r²SCAN": [0.63, 0.05]}, "top_over_the_lowest_form_eV": {"r²SCAN": 0.63}}, {"hop": 3, "between_forms": ["B", "K"], "atoms_that_move_A": [["O", 1.59]], "O_at_the_top": {"height_A": 0.97, "neighbours_A": {"Zr": [1.99, 2.02]}, "next_atom_beyond_those_A": 2.62, "Voronoi_volume_A3": 15.2, "Bader_charge_e": -1.33}, "levels": {"r²SCAN": {"highest_filled": {"eV": 0.15, "share_near_the_defect": 0.0}, "lowest_empty": {"eV": 3.93, "share_near_the_defect": 0.61}}}, "top_over_its_two_ends_eV": {"r²SCAN": [0.55, 0.05]}, "top_over_the_lowest_form_eV": {"r²SCAN": 0.64}}, {"hop": 4, "between_forms": ["I", "A"], "atoms_that_move_A": [["O", 1.98]], "O_at_the_top": {"height_A": 0.98, "neighbours_A": {"Zr": [2.01, 2.31]}, "next_atom_beyond_those_A": 2.54, "Voronoi_volume_A3": 15.1, "Bader_charge_e": -1.35}, "levels": {"r²SCAN": {"highest_filled": {"eV": 0.15, "share_near_the_defect": 0.0}, "lowest_empty": {"eV": 3.77, "share_near_the_defect": 0.73}}, "HSE06": {"highest_filled": {"eV": 0.17, "share_near_the_defect": 0.0}, "lowest_empty": {"eV": 4.82, "share_near_the_defect": 0.74}}}, "top_over_its_two_ends_eV": {"r²SCAN": [0.23, 0.75]}, "top_over_the_lowest_form_eV": {"r²SCAN": 0.75}}, {"hop": 5, "between_forms": ["E", "K"], "atoms_that_move_A": [["O", 2.01]], "O_at_the_top": {"height_A": 0.03, "neighbours_A": {"Zr": [1.94, 1.94]}, "next_atom_beyond_those_A": 2.56, "Voronoi_volume_A3": 16.3, "Bader_charge_e": -1.29}, "levels": {"r²SCAN": {"highest_filled": {"eV": 0.13, "share_near_the_defect": 0.0}, "lowest_empty": {"eV": 3.99, "share_near_the_defect": 0.34}}}, "top_over_its_two_ends_eV": {"r²SCAN": [0.61, 0.34]}, "top_over_the_lowest_form_eV": {"r²SCAN": 0.92}}, {"hop": 6, "between_forms": ["B", "E"], "atoms_that_move_A": [["O", 2.7], ["O", 0.91]], "O_at_the_top": {"height_A": 0.76, "neighbours_A": {"Zr": [1.98, 2.34], "O": [2.47]}, "next_atom_beyond_those_A": 2.71, "Voronoi_volume_A3": 15.3, "Bader_charge_e": -1.34}, "levels": {"r²SCAN": {"highest_filled": {"eV": 0.14, "share_near_the_defect": 0.0}, "lowest_empty": {"eV": 3.81, "share_near_the_defect": 0.72}}, "HSE06": {"highest_filled": {"eV": 0.16, "share_near_the_defect": 0.0}, "lowest_empty": {"eV": 4.88, "share_near_the_defect": 0.73}}}, "top_over_its_two_ends_eV": {"r²SCAN": [1.25, 1.03]}, "top_over_the_lowest_form_eV": {"r²SCAN": 1.34}}], "lowest_route_along_[010]": {"hops_in_a_repeat": 3, "repeat_A": {"[010]": 5.22, "[-101]": 0.0}, "highest_hop": 6, "migration_barrier_eV": {"r²SCAN": 1.34, "HSE06": 1.38, "DD-PBE0": 1.36, "PBEsol": 1.27}}, "lowest_route_along_[-101]": {"hops_in_a_repeat": 6, "repeat_A": {"[010]": 0.0, "[-101]": 8.0}, "highest_hop": 4, "migration_barrier_eV": {"r²SCAN": 0.75, "HSE06": 0.78, "DD-PBE0": 0.77, "PBEsol": 0.69}}}], "result": {"in the perfect crystal": {"migration_barrier_eV": {"r²SCAN": 0.7, "HSE06": 0.75, "DD-PBE0": 0.74, "PBEsol": 0.68}}, "along [010]": {"migration_barrier_eV": {"r²SCAN": 1.34, "HSE06": 1.38, "DD-PBE0": 1.36, "PBEsol": 1.27}}, "along [-101]": {"migration_barrier_eV": {"r²SCAN": 0.75, "HSE06": 0.78, "DD-PBE0": 0.77, "PBEsol": 0.69}}, "easiest_direction_less_the_perfect_crystal_eV": {"r²SCAN": 0.05, "HSE06": 0.03, "DD-PBE0": 0.03, "PBEsol": 0.01}, "agreement": "In r²SCAN, HSE06, DD-PBE0 and PBEsol the difference is within 0.05 eV of zero. A charged cell gives no segregation energy, so this doesn't say whether the boundary carries more or less than the crystal. A barrier can be higher only because the defect is bound.", "log10_rates": {"about": "The common logarithm of (kT/h) exp(−E/kT), per second, with that migration barrier as E. The prefactor is assumed, and entropies and correlation are left out, so it may be off by a few powers of ten. It's for a defect that is already there.", "at_400_C": {"easiest direction": {"r²SCAN": 7.5, "HSE06": 7.3, "DD-PBE0": 7.4, "PBEsol": 8.0, "spread": 0.7}, "perfect crystal": {"r²SCAN": 7.9, "HSE06": 7.5, "DD-PBE0": 7.6, "PBEsol": 8.1, "spread": 0.6}}, "at_1000_C": {"easiest direction": {"r²SCAN": 10.5, "HSE06": 10.3, "DD-PBE0": 10.4, "PBEsol": 10.7, "spread": 0.4}, "perfect crystal": {"r²SCAN": 10.7, "HSE06": 10.5, "DD-PBE0": 10.5, "PBEsol": 10.7, "spread": 0.2}}}}, "structures": {"of": "the O vacancy, at the boundary, relaxed in r²SCAN", "cell_A": [[5.2251, 7.9967, 0.0], [-5.2251, 7.9967, 0.0], [0.0, 0.0, 34.0947]], "boundary_at_z_A": 17.05, "symbols": "Zr Zr Zr Zr Zr Zr Zr Zr Zr Zr Zr Zr O O O O O O O O O O O O O O O O O O O O O O O O Zr Zr Zr Zr Zr Zr Zr Zr Zr Zr Zr Zr Zr Zr Zr Zr Zr Zr Zr Zr Zr Zr Zr Zr Zr Zr Zr Zr Zr Zr Zr Zr Zr Zr Zr Zr Zr Zr Zr Zr Zr Zr Zr Zr Zr Zr Zr Zr Zr Zr Zr Zr Zr Zr Zr Zr Zr Zr Zr Zr Zr Zr Zr Zr Zr Zr Zr Zr O O O O O O O O O O O O O O O O O O O O O O O O O O O O O O O O O O O O O O O O O O O O O O O O O O O O O O O O O O O O O O O O O O O O O O O O O O O O O O O O O O O O O O O O O O O O O O O O O O O O O O O O O O O O O O O O O O O O O O O O O O O O O O O O O O O O O O O", "lowest_form_A": [[2.74, 4.02, 0.12], [0.2, 1.5, 1.65], [5.03, 6.0, 1.75], [5.03, 2.01, 32.34], [0.2, 5.5, 32.44], [2.74, 0.02, 33.97], [2.74, 12.02, 0.12], [0.2, 9.49, 1.65], [5.03, 14.0, 1.75], [5.03, 10.0, 32.34], [0.2, 13.49, 32.44], [2.74, 8.02, 33.97], [3.88, 2.02, 0.19], [1.08, 5.23, 0.31], [1.61, 2.96, 1.52], [3.98, 7.84, 1.58], [1.39, 7.75, 1.84], [3.68, 4.44, 1.92], [3.68, 0.44, 32.18], [1.39, 3.75, 32.26], [3.98, 3.84, 32.52], [1.61, 6.96, 32.58], [1.08, 1.23, 33.79], [3.88, 6.02, 33.91], [3.88, 10.02, 0.19], [1.08, 13.23, 0.31], [1.61, 10.96, 1.52], [3.98, 15.84, 1.58], [1.39, 15.74, 1.84], [3.68, 12.43, 1.92], [3.68, 8.44, 32.18], [1.39, 11.75, 32.26], [3.98, 11.84, 32.52], [1.61, 14.95, 32.58], [1.08, 9.23, 33.79], [3.88, 14.02, 33.91], [2.39, 3.54, 3.38], [2.83, 0.07, 3.46], [0.23, 5.62, 5.06], [5.01, 2.14, 5.16], [2.39, 7.7, 6.76], [2.85, 4.22, 6.84], [0.22, 1.77, 8.47], [5.01, 6.29, 8.56], [2.39, 3.85, 10.12], [2.83, 0.39, 10.25], [0.17, 5.94, 11.84], [5.04, 2.45, 11.99], [2.39, 7.97, 13.56], [2.68, 4.35, 13.58], [0.28, 2.1, 15.36], [5.14, 6.65, 15.36], [2.68, 4.38, 17.14], [2.39, 7.99, 17.15], [5.04, 2.48, 18.72], [0.17, 5.96, 18.88], [2.83, 0.44, 20.46], [2.39, 3.9, 20.59], [5.01, 6.35, 22.15], [0.21, 1.83, 22.24], [2.84, 4.3, 23.87], [2.39, 7.77, 23.94], [5.01, 2.24, 25.54], [0.22, 5.71, 25.64], [2.84, 0.18, 27.24], [2.39, 3.65, 27.33], [5.01, 6.11, 28.93], [0.22, 1.59, 29.04], [2.83, 4.05, 30.63], [2.39, 7.52, 30.71], [2.39, 11.54, 3.38], [2.83, 8.06, 3.46], [0.23, 13.62, 5.06], [5.0, 10.13, 5.16], [2.38, 15.7, 6.76], [2.84, 12.21, 6.86], [0.22, 9.77, 8.47], [5.0, 14.29, 8.54], [2.4, 11.84, 10.16], [2.84, 8.35, 10.26], [0.2, 13.9, 11.87], [5.03, 10.39, 12.0], [2.44, 15.99, 13.53], [2.82, 12.44, 13.65], [0.3, 10.14, 15.36], [5.04, 14.58, 15.36], [2.82, 12.46, 17.06], [2.44, 16.0, 17.18], [5.04, 10.42, 18.71], [0.2, 13.93, 18.85], [2.84, 8.4, 20.45], [2.4, 11.88, 20.55], [5.0, 14.36, 22.17], [0.22, 9.83, 22.24], [2.84, 12.29, 23.85], [2.39, 15.77, 23.94], [5.0, 10.23, 25.54], [0.23, 13.71, 25.64], [2.84, 8.18, 27.24], [2.39, 11.65, 27.33], [5.01, 14.11, 28.93], [0.23, 9.59, 29.04], [2.83, 12.05, 30.62], [2.39, 15.52, 30.71], [1.04, 5.06, 3.16], [3.94, 1.9, 3.2], [1.27, 1.72, 3.7], [4.22, 6.56, 3.71], [1.64, 7.09, 4.86], [3.9, 3.96, 4.88], [1.34, 3.79, 5.37], [3.57, 0.7, 5.4], [0.93, 1.12, 6.58], [3.95, 6.04, 6.59], [1.28, 5.87, 7.08], [4.28, 2.78, 7.11], [1.67, 3.2, 8.24], [3.88, 0.12, 8.28], [1.34, 7.94, 8.8], [3.59, 4.84, 8.79], [0.95, 5.3, 9.94], [3.96, 2.18, 9.99], [1.29, 2.03, 10.48], [4.2, 6.85, 10.53], [1.63, 7.4, 11.7], [3.86, 4.24, 11.69], [1.3, 4.1, 12.12], [3.65, 0.98, 12.22], [1.2, 1.72, 13.42], [1.23, 6.09, 13.85], [4.24, 3.08, 13.97], [1.77, 3.72, 15.36], [3.86, 0.28, 15.35], [1.29, 0.19, 15.36], [3.87, 6.09, 13.71], [4.24, 3.11, 16.74], [1.23, 6.1, 16.86], [1.19, 1.72, 17.29], [3.87, 6.12, 17.01], [3.65, 1.01, 18.48], [1.3, 4.12, 18.59], [3.87, 4.27, 19.01], [1.64, 7.41, 19.01], [4.22, 6.9, 20.18], [1.29, 2.07, 20.23], [3.96, 2.23, 20.71], [0.93, 5.33, 20.77], [3.57, 4.91, 21.91], [1.33, -0.0, 21.91], [3.88, 0.19, 22.42], [1.7, 3.22, 22.47], [4.31, 2.89, 23.59], [1.28, 5.93, 23.63], [3.96, 6.13, 24.11], [0.89, 1.15, 24.15], [3.52, 0.84, 25.28], [1.34, 3.87, 25.32], [3.89, 4.07, 25.82], [1.71, 7.11, 25.85], [4.31, 6.77, 26.98], [1.27, 1.82, 27.03], [3.95, 2.0, 27.51], [0.92, 5.07, 27.54], [3.55, 4.69, 28.69], [1.35, 7.76, 28.73], [3.9, 7.94, 29.21], [1.65, 3.05, 29.24], [4.23, 2.56, 30.39], [1.27, 5.7, 30.41], [3.94, 5.89, 30.9], [1.03, 1.04, 30.94], [1.04, 13.05, 3.16], [3.94, 9.9, 3.2], [1.28, 9.72, 3.7], [4.22, 14.56, 3.71], [1.64, 15.08, 4.86], [3.9, 11.96, 4.89], [1.34, 11.79, 5.38], [3.57, 8.69, 5.4], [0.94, 9.12, 6.57], [3.95, 14.03, 6.59], [1.28, 13.86, 7.09], [4.26, 10.77, 7.12], [1.67, 11.21, 8.27], [3.89, 8.1, 8.31], [1.33, 15.94, 8.8], [3.58, 12.83, 8.82], [0.97, 13.31, 10.0], [3.95, 10.14, 10.03], [1.29, 10.01, 10.5], [4.22, 14.91, 10.49], [1.58, 15.45, 11.69], [3.89, 12.2, 11.72], [1.31, 12.1, 12.18], [3.74, 8.83, 12.28], [1.1, 9.59, 13.38], [3.9, 14.37, 13.28], [1.27, 14.13, 13.84], [4.23, 10.96, 13.93], [1.68, 11.62, 15.35], [3.92, 8.32, 15.35], [1.31, 8.19, 15.36], [3.69, 13.13, 15.35], [4.23, 10.98, 16.78], [1.27, 14.14, 16.88], [1.1, 9.6, 17.33], [3.9, 14.39, 17.42], [3.73, 8.87, 18.43], [1.31, 12.12, 18.54], [3.89, 12.23, 18.99], [1.59, 15.47, 19.02], [4.24, 14.97, 20.21], [1.29, 10.05, 20.21], [3.95, 10.19, 20.67], [0.95, 13.33, 20.72], [3.56, 12.91, 21.88], [1.34, 7.99, 21.91], [3.89, 8.16, 22.39], [1.7, 11.23, 22.44], [4.3, 10.88, 23.58], [1.28, 13.93, 23.61], [3.95, 14.12, 24.11], [0.9, 9.15, 24.15], [3.53, 8.84, 25.28], [1.34, 11.87, 25.32], [3.89, 12.06, 25.81], [1.71, 15.1, 25.85], [4.31, 14.77, 26.98], [1.28, 9.82, 27.03], [3.95, 10.0, 27.51], [0.92, 13.06, 27.54], [3.55, 12.68, 28.69], [1.35, 15.76, 28.73], [3.9, 15.94, 29.21], [1.65, 11.05, 29.24], [4.23, 10.56, 30.39], [1.27, 13.7, 30.41], [3.94, 13.88, 30.9], [1.03, 9.04, 30.94]], "top_of_the_easiest_route_A": [[2.74, 4.02, 0.12], [0.2, 1.5, 1.65], [5.03, 6.0, 1.75], [5.03, 2.01, 32.34], [0.2, 5.5, 32.44], [2.74, 0.02, 33.97], [2.74, 12.02, 0.12], [0.2, 9.49, 1.65], [5.03, 14.0, 1.75], [5.03, 10.0, 32.34], [0.2, 13.49, 32.44], [2.74, 8.02, 33.97], [3.88, 2.02, 0.19], [1.08, 5.23, 0.31], [1.61, 2.96, 1.52], [3.98, 7.84, 1.58], [1.39, 7.75, 1.84], [3.68, 4.44, 1.92], [3.68, 0.44, 32.18], [1.39, 3.75, 32.26], [3.98, 3.84, 32.52], [1.61, 6.96, 32.58], [1.08, 1.23, 33.79], [3.88, 6.02, 33.91], [3.88, 10.02, 0.19], [1.08, 13.23, 0.31], [1.61, 10.96, 1.52], [3.98, 15.84, 1.58], [1.39, 15.74, 1.84], [3.68, 12.43, 1.92], [3.68, 8.44, 32.18], [1.39, 11.75, 32.26], [3.98, 11.84, 32.52], [1.61, 14.95, 32.58], [1.08, 9.23, 33.79], [3.88, 14.02, 33.91], [2.39, 3.53, 3.38], [2.83, 0.06, 3.46], [0.23, 5.61, 5.06], [5.01, 2.13, 5.16], [2.39, 7.68, 6.77], [2.85, 4.2, 6.85], [0.22, 1.76, 8.48], [5.01, 6.27, 8.56], [2.39, 3.84, 10.13], [2.82, 0.35, 10.25], [0.2, 5.94, 11.85], [5.0, 2.4, 11.93], [2.39, 7.98, 13.59], [2.69, 4.29, 13.64], [0.26, 2.08, 15.36], [5.08, 6.5, 15.4], [2.71, 4.59, 17.07], [2.37, 8.08, 17.13], [5.1, 2.49, 18.84], [0.18, 6.0, 18.86], [2.81, 0.47, 20.45], [2.38, 3.91, 20.55], [5.0, 6.37, 22.14], [0.21, 1.85, 22.24], [2.83, 4.32, 23.85], [2.4, 7.79, 23.94], [5.0, 2.26, 25.56], [0.22, 5.73, 25.64], [2.84, 0.19, 27.24], [2.39, 3.67, 27.33], [5.01, 6.12, 28.93], [0.22, 1.6, 29.04], [2.83, 4.06, 30.63], [2.39, 7.53, 30.71], [2.39, 11.53, 3.38], [2.83, 8.06, 3.46], [0.23, 13.61, 5.06], [5.0, 10.12, 5.17], [2.39, 15.68, 6.77], [2.84, 12.2, 6.86], [0.23, 9.75, 8.46], [5.0, 14.27, 8.54], [2.4, 11.82, 10.16], [2.84, 8.33, 10.27], [0.19, 13.86, 11.88], [5.03, 10.38, 12.01], [2.39, 15.97, 13.53], [2.85, 12.46, 13.63], [0.3, 10.27, 15.24], [5.01, 14.65, 15.33], [2.84, 12.48, 17.06], [2.41, 16.02, 17.15], [5.03, 10.48, 18.7], [0.22, 13.94, 18.84], [2.84, 8.42, 20.44], [2.42, 11.92, 20.57], [5.01, 14.4, 22.16], [0.22, 9.85, 22.28], [2.84, 12.32, 23.86], [2.39, 15.79, 23.94], [5.0, 10.25, 25.54], [0.22, 13.72, 25.63], [2.84, 8.19, 27.24], [2.39, 11.66, 27.33], [5.01, 14.12, 28.93], [0.23, 9.6, 29.04], [2.83, 12.05, 30.63], [2.39, 15.52, 30.71], [1.04, 5.05, 3.16], [3.94, 1.9, 3.19], [1.28, 1.72, 3.69], [4.22, 6.56, 3.71], [1.64, 7.08, 4.86], [3.9, 3.96, 4.88], [1.34, 3.78, 5.37], [3.57, 0.69, 5.4], [0.94, 1.12, 6.58], [3.95, 6.03, 6.59], [1.28, 5.86, 7.07], [4.28, 2.77, 7.1], [1.67, 3.19, 8.25], [3.88, 0.1, 8.28], [1.34, 7.92, 8.8], [3.59, 4.82, 8.79], [0.96, 5.29, 9.96], [3.95, 2.15, 9.98], [1.29, 2.02, 10.49], [4.2, 6.82, 10.53], [1.62, 7.41, 11.71], [3.88, 4.21, 11.68], [1.32, 4.11, 12.16], [3.64, 0.9, 12.18], [1.2, 1.71, 13.43], [1.24, 6.12, 13.89], [4.13, 2.89, 13.84], [1.7, 3.68, 15.4], [3.77, 0.3, 15.35], [1.19, 0.12, 15.35], [3.87, 6.04, 13.69], [4.37, 4.09, 16.07], [1.27, 6.16, 16.83], [1.08, 1.63, 17.3], [3.85, 6.41, 17.24], [3.58, 1.18, 18.4], [1.31, 4.16, 18.56], [3.88, 4.22, 18.88], [1.59, 7.5, 18.99], [4.22, 6.95, 20.15], [1.28, 2.09, 20.22], [3.95, 2.25, 20.73], [0.94, 5.36, 20.76], [3.56, 4.94, 21.87], [1.34, 0.02, 21.9], [3.88, 0.21, 22.42], [1.69, 3.26, 22.44], [4.3, 2.91, 23.6], [1.27, 5.95, 23.62], [3.95, 6.14, 24.1], [0.9, 1.18, 24.14], [3.52, 0.86, 25.28], [1.34, 3.89, 25.31], [3.88, 4.09, 25.82], [1.71, 7.12, 25.85], [4.31, 6.79, 26.98], [1.27, 1.83, 27.02], [3.95, 2.02, 27.51], [0.92, 5.08, 27.54], [3.55, 4.7, 28.69], [1.35, 7.77, 28.72], [3.9, 7.95, 29.21], [1.64, 3.06, 29.24], [4.23, 2.56, 30.39], [1.27, 5.71, 30.41], [3.94, 5.89, 30.9], [1.03, 1.04, 30.93], [1.04, 13.05, 3.16], [3.94, 9.89, 3.2], [1.28, 9.71, 3.69], [4.22, 14.55, 3.71], [1.64, 15.08, 4.86], [3.9, 11.95, 4.89], [1.34, 11.78, 5.38], [3.57, 8.68, 5.4], [0.95, 9.11, 6.57], [3.95, 14.02, 6.59], [1.28, 13.86, 7.09], [4.26, 10.76, 7.12], [1.66, 11.2, 8.27], [3.89, 8.09, 8.31], [1.32, 15.92, 8.8], [3.58, 12.81, 8.81], [0.96, 13.29, 9.99], [3.95, 10.13, 10.04], [1.3, 9.99, 10.48], [4.22, 14.87, 10.48], [1.55, 15.42, 11.7], [3.9, 12.2, 11.71], [1.32, 12.08, 12.17], [3.74, 8.82, 12.28], [1.12, 9.62, 13.36], [3.91, 14.38, 13.29], [1.26, 14.08, 13.85], [4.22, 10.94, 13.93], [1.78, 11.59, 15.31], [3.84, 8.24, 15.33], [1.25, 8.28, 15.36], [3.72, 13.14, 15.36], [4.21, 10.99, 16.77], [1.28, 14.1, 16.89], [0.88, 9.73, 17.26], [3.93, 14.44, 17.4], [3.58, 9.04, 18.46], [1.33, 12.11, 18.57], [3.89, 12.29, 18.99], [1.62, 15.45, 19.03], [4.26, 15.04, 20.19], [1.29, 10.07, 20.26], [3.94, 10.23, 20.7], [0.92, 13.33, 20.73], [3.56, 12.97, 21.88], [1.34, 8.02, 21.92], [3.89, 8.18, 22.39], [1.7, 11.26, 22.46], [4.3, 10.91, 23.58], [1.27, 13.95, 23.61], [3.95, 14.14, 24.11], [0.9, 9.17, 24.16], [3.53, 8.85, 25.28], [1.34, 11.88, 25.32], [3.89, 12.08, 25.81], [1.71, 15.12, 25.84], [4.31, 14.78, 26.98], [1.27, 9.83, 27.03], [3.95, 10.01, 27.51], [0.92, 13.07, 27.53], [3.55, 12.69, 28.69], [1.34, 15.76, 28.72], [3.9, 15.94, 29.21], [1.64, 11.06, 29.24], [4.23, 10.56, 30.38], [1.27, 13.7, 30.41], [3.94, 13.89, 30.9], [1.03, 9.04, 30.94]]}, "run_times": ["search for forms and paths on the learned potential PET-MAD (239 atoms): 4,315 s on 16 vCPUs (Intel Xeon).", "r²SCAN relaxations of forms, paths and saddles in the DFT code, 45 runs (239 atoms): 118 to 1,022 s each on 16 vCPUs (AMD EPYC, Intel Xeon).", "search for forms and paths on the learned potential PET-MAD, 12 runs (239 atoms): 2 to 8,906 s each on 8 vCPUs (AMD EPYC, Intel Xeon).", "r²SCAN single point, with a search for lower electronic states, in the DFT code, 22 runs (239 to 240 atoms): 19 to 30 s each on one H200.", "HSE06 stresses of the perfect crystal, for its lattice, in the DFT code (12 atoms): 40 s on 16 vCPUs (AMD EPYC).", "HSE06 single point, with a search for lower electronic states, in the DFT code, 7 runs (239 to 240 atoms): 48 to 63 s each on one H200.", "r²SCAN electronic permittivity of the perfect crystal (12 atoms): 41 s on 16 vCPUs (AMD EPYC).", "DD-PBE0 stresses of the perfect crystal, for its lattice, in the DFT code (12 atoms): 44 s on 16 vCPUs (AMD EPYC).", "DD-PBE0 single point, with a search for lower electronic states, in the DFT code, 7 runs (239 to 240 atoms): 55 to 66 s each on one H200.", "PBEsol stresses of the perfect crystal, for its lattice, in the DFT code (12 atoms): 12 s on 16 vCPUs (AMD EPYC).", "PBEsol single point, with a search for lower electronic states, in the DFT code, 7 runs (239 to 240 atoms): 12 to 16 s each on one H200.", "r²SCAN band edges of the perfect crystal (12 atoms): 7 s on 16 vCPUs (Intel Xeon).", "HSE06 band edges of the perfect crystal (12 atoms): 17 s on 16 vCPUs (AMD EPYC).", "DD-PBE0 band edges of the perfect crystal (12 atoms): 18 s on 16 vCPUs (AMD EPYC).", "PBEsol band edges of the perfect crystal (12 atoms): 7 s on 16 vCPUs (AMD EPYC)."]}